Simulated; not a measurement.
{"material": "Pm-3m MgAu(100) on Cmce LaOS(111)", "family": "metals on semiconductors and insulators", "design": {"substrate": "LaOS", "film": "MgAu", "fit": 1}, "method": "One abrupt interface between two stoichiometric slabs in vacuum, at 0 K, with the film strained to the substrate. Indices are on the axes of each space group's standard setting. Each crystal was relaxed beforehand in r²SCAN+rVV10 in VASP. The learned potential PET-MAD ranked its faces and endings, and with D3 chose the arrangement, and but for magnetic metals and some other magnets set the film's thinning and inner displacements and each slab's far face, which DFT holds as they are. r²SCAN+rVV10 in our DFT code (PAW, 480 eV, dipole correction) relaxed up to 6 Å on each side of the interface, and the same atoms of each slab alone, for up to three pairs of endings. The values are those of the pair with the highest work of separation less the cost of its two cuts, which is the potential's less what the bare slabs gain in DFT. Band edges are those of the unstrained bulk crystals in HSE06, plus any spin–orbit shift from r²SCAN in VASP, lined up by the atoms' potentials in each slab's middle, and followed to the interface along any field there.", "check_against_measurements": {"summary": "The barriers were compared with published measurements on 249 pairs, whatever face was measured and with a pair's two barriers related by its measured gap, and were 0.45 eV off for electrons and 0.53 for holes (root mean square), with the largest misses on wide gaps. Their differences between two substrates under one metal beat predicting none, though for electrons only narrowly without the gaps of over 5 eV, but those between two metals on one substrate didn't: they were 0.44 eV off against 0.38, though 70% of those measured at 0.2 eV or more had the right sign. The works were compared with those of 62 pairs, mostly from liquid drops on ceramics or glass and then raised by 28% (the median by which the solid metals' calculated surface energies exceed their liquids' measured surface tensions), and were 0.76 J/m² too high on average, most of all on nitrides, SiC and diamond, and their differences were worse than predicting none (1.04 against 0.54 J/m²). The dipole is unchecked. Where two metals' barriers were calculated to differ by 0.65 eV or more, the measured difference was typically a third of that, so a ranking of metals is the calculation's, and may not hold in real contacts. The 25 electron barriers that were calculated at 0.6 eV or less, with 1.5 eV or more for holes, were 0.5 eV too low on average. About a fifth of the library was added after this comparison: most of its magnets, ordered alloys and semimetals, every crystal of over 24 atoms, and those with Pr, Nd or a noble gas. Eleven electron barriers with those metals, seven of them Cr's, were then 0.77 eV off, or 0.43 without Cr on BN, which was 2.2 eV too low. Three more were stopped unfinished.", "properties": {"electron barrier": {"bar": "missed, with an error in a change of substrate of 0.63 eV, against a bar of 0.40 and 1.31 for predicting no change", "least_change_taken_as_resolved": "0.65 eV"}, "hole barrier": {"bar": "missed, with an error in a change of substrate of 0.80 eV, against a bar of 0.40 and 1.71 for predicting no change", "least_change_taken_as_resolved": "0.8 eV"}}, "failed": {"a barrier's change between two metals on one substrate": "an error of 0.44 eV, against a bar of 0.40 and 0.38 for predicting no change", "work of separation": "an error in a change of 1.04 J/m², against a bar of 0.45 and 0.54 for predicting no change"}}, "known_limit": "Against measurements of liquid metals on crystals with a gap, this method's works of separation did worse than predicting no change. They are those of ideal, clean faces, and can be many times the measured ones, above all on diamond, SiC and nitrides. Our DFT code often warns that a k-mesh, which is shifted off Γ, lacks the crystal's symmetry. For 107 bulk crystals with that warning, the HSE06 gaps were within 0.1 eV of VASP's. Its effect on the slabs is untested.", "warnings": ["Nothing tests how far the two crystals would react in time, or whether this interface could be grown. Other faces, endings or oxygen contents can give very different values."], "caution": "Some of these results are doubtful; see the notes after them.", "substrate": {"formula": "LaOS", "space_group": "Cmce", "lattice_lengths_A": [13.189, 5.927, 5.923], "face": "(111)", "cells_in_the_ending": 1, "outer_planes_before_relaxing": "La₂, O₂S at 0.4 Å, S₂ at 1.4 Å, O₂S at 2.4 Å", "on_the_relaxed_bare_face": "each element's outermost atom lies at a depth of 0.0 Å for S, 0.6 Å for La and 0.8 Å for O", "hse06_gap_eV": 2.51, "r2scan_rvv10_gap_without_spin_orbit_coupling_eV": 1.82, "spin_orbit_coupling_included": true, "bare_ionisation_energy_eV": 3.67, "bare_electron_affinity_eV": 1.15}, "film": {"formula": "MgAu", "space_group": "Pm-3m", "lattice_lengths_A": [3.253, 3.253, 3.253], "face": "(100)", "cells_in_the_ending": 1, "outer_planes_before_relaxing": "Mg, Au at 1.6 Å", "on_the_relaxed_bare_face": "each element's outermost atom lies at a depth of 0.0 Å for Mg and 1.5 Å for Au", "note": "The lattice lengths are the unstrained crystal's, and the bare levels the strained film's.", "bare_work_function_eV": 3.46}, "fit": "11 cells of MgAu(100) on 2 of LaOS(111), with [021] along [1-10], in 116.0 Å² and 208 atoms; the film is strained by +1.5% and −1.9% in the plane and +0.4% along its normal", "values": {"electron_barrier_eV": 1.04, "hole_barrier_eV": 1.48, "work_of_separation_J_per_m2": 1.69, "shortest_distance_across_A": 1.92, "interface_dipole_eV": 1.27}, "standard_errors": {}, "definitions": {"electron_barrier_eV": "The substrate's conduction edge less the Fermi level.", "hole_barrier_eV": "The Fermi level less the substrate's valence edge.", "work_of_separation_J_per_m2": "The energy to part the interface into two relaxed slabs, with the film still strained.", "shortest_distance_across_A": "The shortest distance between an atom of the substrate and one of the film.", "interface_dipole_eV": "How far joining raises the film's levels against the substrate's, from where a common vacuum level puts them."}, "search": ["the learned potential PET-MAD, with D3's dispersion, relaxed 32 placings of 2 pairs of endings, and has a work of separation of 1.88 J/m² for this one", "LaOS ends, before relaxing and in one cell of its face, in La₂, O₂S at 0.4 Å, S₂ at 1.4 Å, O₂S at 2.4 Å", "MgAu ends, before relaxing and in one cell of its face, in Mg, Au at 1.6 Å"], "other_endings": ["in the same DFT with MgAu ending in Au, Mg at 1.6 Å, which ranks 0.92 J/m² behind: electron barrier 2.16 eV, hole barrier 0.36 eV, dipole +1.50 eV and work of separation 0.78 J/m², with a bare work function of 4.81 eV for MgAu and Au–O nearest across (its joined cell's furthest atom, of S, moved 0.80 Å; less sure, for charge in r²SCAN's own bands)"], "bonding": "shortest distance across 1.92 Å (Mg–O, the film's atom first); contacts within 1.17 times their covalent radii and 0.7 Å of both atoms' shortest: Mg–O 3.4 per nm² at 1.92–2.02 Å, Mg–S 9.5 per nm² at 2.41–2.66 Å, Au–La 0.9 per nm² at 3.40 Å", "structure": {"cell_A": [[7.23, 0.0, 0.0], [2.37, 16.038, 0.0], [0.0, 0.0, 46.08]], "symbols": "La La O S O S S O S O La La La La O S O S S O S O La La La La O S O S S O S O La La La La O S O S S O S O La La La La O S O S S O S O La La La La O S O S S O S O La La La La O S O S S O S O La La La La O S O S S O S O La La La La O S O S S O S O La La La La O S O S S O S O La La Au Mg Au Mg Au Mg Au Mg Au Mg Au Mg Au Mg Au Mg Au Mg Au Mg Au Mg Au Mg Au Mg Au Mg Au Mg Au Mg Au Mg Au Mg Au Mg Au Mg Au Mg Au Mg Au Mg Au Mg Au Mg Au Mg Au Mg Au Mg Au Mg Au Mg Au Mg Au Mg Au Mg Au Mg Au Mg Au Mg Au Mg Au Mg Au Mg Au Mg Au Mg Au Mg Au Mg Au Mg", "substrate_atoms": 120, "positions_from_the_learned_potential_A": [[4.3, 5.78, 7.22], [5.53, 1.61, 7.23], [2.69, 7.4, 7.46], [1.04, 0.34, 6.64], [4.1, 3.44, 7.4], [7.55, 3.4, 8.38], [6.94, 5.41, 8.39], [3.56, 5.48, 9.36], [1.12, 0.36, 8.74], [4.75, 1.43, 9.39], [3.12, 3.15, 9.56], [1.87, 7.13, 9.64], [6.47, 1.98, 10.96], [5.27, 5.97, 10.97], [4.77, 3.67, 11.26], [0.86, 4.64, 11.27], [3.6, 7.65, 11.31], [7.47, 7.75, 12.27], [2.07, 1.73, 12.28], [5.97, 1.84, 13.25], [1.46, 4.83, 13.27], [4.78, 5.81, 13.29], [3.09, 7.51, 13.63], [4.31, 3.5, 13.63], [6.45, 6.34, 14.91], [0.44, 2.33, 14.91], [7.19, 0.02, 15.25], [3.28, 1.0, 15.27], [6.0, 3.99, 15.29], [2.67, 4.1, 16.27], [2.07, 6.1, 16.27], [5.97, 6.22, 17.24], [3.89, 1.19, 17.27], [7.21, 2.17, 17.29], [5.52, 3.87, 17.62], [4.31, 7.88, 17.62], [1.65, 2.69, 18.91], [7.67, 6.7, 18.91], [7.19, 4.39, 19.24], [3.28, 5.38, 19.26], [1.2, 0.34, 19.28], [5.1, 0.46, 20.26], [4.5, 2.46, 20.26], [1.22, 2.57, 21.3], [3.75, 5.52, 21.38], [7.17, 6.51, 21.3], [0.68, 0.17, 21.53], [6.65, 4.15, 21.49], [1.45, 7.02, 23.02], [2.63, 2.98, 23.17], [2.21, 0.71, 23.35], [5.8, 1.96, 23.42], [0.91, 4.67, 23.38], [3.77, 4.99, 25.79], [3.23, 7.03, 25.66], [7.1, 6.63, 25.46], [4.55, 2.22, 26.62], [1.25, 2.64, 25.5], [6.83, 4.24, 25.25], [0.52, 0.39, 25.12], [9.1, 13.8, 7.22], [3.1, 9.63, 7.23], [7.5, 15.42, 7.46], [5.84, 8.36, 6.64], [8.9, 11.46, 7.4], [5.12, 11.42, 8.38], [4.52, 13.43, 8.39], [8.36, 13.5, 9.36], [5.92, 8.38, 8.74], [2.32, 9.45, 9.39], [7.92, 11.17, 9.56], [6.67, 15.15, 9.64], [4.04, 10.0, 10.96], [2.84, 13.99, 10.97], [2.34, 11.69, 11.26], [5.66, 12.66, 11.27], [8.4, 15.67, 11.31], [5.04, 15.77, 12.27], [6.87, 9.75, 12.28], [3.54, 9.86, 13.25], [6.26, 12.85, 13.27], [2.35, 13.83, 13.29], [7.89, 15.53, 13.63], [1.88, 11.52, 13.63], [4.02, 14.36, 14.91], [5.24, 10.35, 14.91], [4.76, 8.04, 15.25], [8.08, 9.02, 15.27], [3.57, 12.01, 15.29], [7.47, 12.12, 16.27], [6.87, 14.12, 16.27], [3.54, 14.24, 17.24], [1.46, 9.2, 17.27], [4.78, 10.19, 17.29], [3.09, 11.89, 17.62], [9.11, 15.9, 17.62], [6.45, 10.71, 18.91], [5.24, 14.72, 18.91], [4.76, 12.41, 19.24], [8.08, 13.39, 19.26], [6.0, 8.36, 19.28], [2.67, 8.48, 20.26], [2.07, 10.48, 20.26], [6.03, 10.6, 21.24], [8.74, 13.59, 21.29], [4.86, 14.65, 21.24], [5.41, 8.28, 21.48], [4.29, 12.25, 21.58], [6.42, 15.18, 22.83], [7.71, 11.07, 22.9], [7.1, 8.69, 23.17], [3.6, 9.73, 23.43], [6.08, 12.84, 23.15], [2.98, 13.77, 23.9], [7.21, 14.57, 25.85], [4.12, 15.76, 26.82], [4.05, 10.35, 26.95], [6.67, 10.78, 25.0], [5.21, 12.49, 25.22], [5.81, 8.65, 25.11], [8.35, 8.58, 39.44], [3.31, 7.85, 37.97], [8.35, 8.58, 36.26], [3.32, 7.85, 34.64], [8.41, 8.47, 32.97], [3.34, 7.67, 31.31], [8.4, 8.35, 29.41], [3.46, 7.92, 28.05], [6.81, 11.49, 39.44], [1.77, 10.77, 37.97], [6.81, 11.5, 36.26], [1.78, 10.77, 34.64], [6.81, 11.46, 33.01], [1.73, 10.72, 31.46], [6.92, 11.63, 29.79], [1.88, 10.67, 28.31], [7.04, 4.2, 39.44], [2.01, 3.48, 37.97], [7.05, 4.21, 36.26], [2.01, 3.48, 34.64], [6.98, 4.23, 32.96], [1.9, 3.58, 31.39], [7.44, 4.43, 28.69], [2.19, 3.1, 27.2], [5.5, 7.12, 39.44], [7.7, 6.39, 37.97], [5.51, 7.12, 36.26], [7.7, 6.39, 34.64], [5.53, 7.06, 32.97], [7.68, 6.33, 31.24], [5.67, 7.05, 29.36], [7.72, 6.76, 27.33], [3.96, 10.04, 39.44], [6.16, 9.31, 37.97], [3.97, 10.04, 36.26], [6.16, 9.31, 34.64], [3.98, 9.99, 33.09], [6.27, 9.21, 31.39], [3.95, 9.95, 30.16], [6.1, 9.54, 28.41], [8.11, 15.87, 39.44], [3.07, 15.14, 37.97], [8.12, 15.87, 36.26], [3.08, 15.14, 34.64], [8.1, 15.94, 33.01], [3.12, 15.21, 31.39], [8.15, 15.8, 29.74], [3.25, 15.17, 28.41], [4.2, 2.75, 39.44], [6.39, 2.02, 37.97], [4.2, 2.75, 36.26], [6.4, 2.02, 34.64], [4.18, 2.77, 33.03], [6.32, 2.07, 31.36], [3.89, 2.85, 29.74], [6.19, 2.07, 28.39], [2.66, 5.66, 39.44], [4.85, 4.93, 37.97], [2.66, 5.66, 36.26], [4.86, 4.94, 34.64], [2.67, 5.65, 33.02], [4.88, 4.93, 31.22], [2.63, 5.64, 29.56], [4.81, 4.81, 28.09], [5.27, 14.41, 39.44], [7.46, 13.68, 37.97], [5.27, 14.41, 36.26], [7.46, 13.68, 34.64], [5.27, 14.48, 33.02], [7.5, 13.73, 31.52], [5.51, 14.43, 29.75], [7.61, 13.63, 28.07], [1.35, 1.29, 39.44], [3.55, 0.56, 37.97], [1.36, 1.29, 36.26], [3.55, 0.56, 34.64], [1.36, 1.32, 33.0], [3.52, 0.61, 31.29], [1.28, 1.56, 29.69], [3.59, 0.03, 27.37], [2.42, 12.95, 39.44], [4.62, 12.22, 37.97], [2.43, 12.96, 36.26], [4.62, 12.23, 34.64], [2.46, 12.97, 33.0], [4.65, 12.26, 31.5], [2.36, 12.97, 29.81], [4.57, 12.18, 28.6]], "relaxed_positions_A": [[4.3, 5.78, 7.22], [5.53, 1.61, 7.23], [2.69, 7.4, 7.46], [1.04, 0.34, 6.64], [4.1, 3.44, 7.4], [7.55, 3.4, 8.38], [6.94, 5.41, 8.39], [3.56, 5.48, 9.36], [1.12, 0.36, 8.74], [4.75, 1.43, 9.39], [3.12, 3.15, 9.56], [1.87, 7.13, 9.64], [6.47, 1.98, 10.96], [5.27, 5.97, 10.97], [4.77, 3.67, 11.26], [0.86, 4.64, 11.27], [3.6, 7.65, 11.31], [7.47, 7.75, 12.27], [2.07, 1.73, 12.28], [5.97, 1.84, 13.25], [1.46, 4.83, 13.27], [4.78, 5.81, 13.29], [3.09, 7.51, 13.63], [4.31, 3.5, 13.63], [6.45, 6.34, 14.91], [0.44, 2.33, 14.91], [7.19, 0.02, 15.25], [3.28, 1.0, 15.27], [6.0, 3.99, 15.29], [2.67, 4.1, 16.27], [2.07, 6.1, 16.27], [5.97, 6.22, 17.24], [3.89, 1.19, 17.27], [7.21, 2.17, 17.29], [5.52, 3.87, 17.62], [4.31, 7.88, 17.62], [1.65, 2.69, 18.91], [7.67, 6.7, 18.91], [7.19, 4.39, 19.24], [3.28, 5.38, 19.26], [1.2, 0.34, 19.28], [5.1, 0.46, 20.26], [4.5, 2.46, 20.26], [1.2, 2.57, 21.29], [3.75, 5.52, 21.4], [7.15, 6.5, 21.31], [0.67, 0.18, 21.55], [6.67, 4.14, 21.51], [1.44, 6.98, 23.08], [2.59, 2.96, 23.29], [2.2, 0.69, 23.37], [5.81, 1.9, 23.4], [0.88, 4.68, 23.39], [3.84, 4.92, 25.81], [3.36, 6.98, 25.55], [7.15, 6.61, 25.52], [4.57, 2.11, 26.58], [1.3, 2.65, 25.44], [6.83, 4.24, 25.31], [0.47, 0.37, 25.17], [9.1, 13.8, 7.22], [3.1, 9.63, 7.23], [7.5, 15.42, 7.46], [5.84, 8.36, 6.64], [8.9, 11.46, 7.4], [5.12, 11.42, 8.38], [4.52, 13.43, 8.39], [8.36, 13.5, 9.36], [5.92, 8.38, 8.74], [2.32, 9.45, 9.39], [7.92, 11.17, 9.56], [6.67, 15.15, 9.64], [4.04, 10.0, 10.96], [2.84, 13.99, 10.97], [2.34, 11.69, 11.26], [5.66, 12.66, 11.27], [8.4, 15.67, 11.31], [5.04, 15.77, 12.27], [6.87, 9.75, 12.28], [3.54, 9.86, 13.25], [6.26, 12.85, 13.27], [2.35, 13.83, 13.29], [7.89, 15.53, 13.63], [1.88, 11.52, 13.63], [4.02, 14.36, 14.91], [5.24, 10.35, 14.91], [4.76, 8.04, 15.25], [8.08, 9.02, 15.27], [3.57, 12.01, 15.29], [7.47, 12.12, 16.27], [6.87, 14.12, 16.27], [3.54, 14.24, 17.24], [1.46, 9.2, 17.27], [4.78, 10.19, 17.29], [3.09, 11.89, 17.62], [9.11, 15.9, 17.62], [6.45, 10.71, 18.91], [5.24, 14.72, 18.91], [4.76, 12.41, 19.24], [8.08, 13.39, 19.26], [6.0, 8.36, 19.28], [2.67, 8.48, 20.26], [2.07, 10.48, 20.26], [6.05, 10.59, 21.22], [8.74, 13.59, 21.28], [4.86, 14.64, 21.24], [5.44, 8.29, 21.51], [4.29, 12.24, 21.59], [6.37, 15.16, 22.88], [7.72, 11.05, 22.94], [7.11, 8.67, 23.19], [3.63, 9.84, 23.46], [6.07, 12.81, 23.15], [2.96, 13.81, 23.87], [7.15, 14.52, 25.82], [4.05, 15.97, 26.92], [4.03, 10.28, 26.98], [6.7, 10.76, 25.02], [5.16, 12.37, 25.22], [5.87, 8.62, 25.17], [8.31, 8.61, 39.5], [3.27, 7.88, 38.03], [8.31, 8.61, 36.32], [3.27, 7.88, 34.71], [8.36, 8.53, 33.04], [3.28, 7.71, 31.35], [8.38, 8.38, 29.48], [3.42, 7.92, 28.03], [6.77, 11.52, 39.5], [1.73, 10.8, 38.03], [6.77, 11.53, 36.32], [1.73, 10.8, 34.71], [6.78, 11.47, 33.1], [1.7, 10.74, 31.5], [6.89, 11.65, 29.83], [1.85, 10.7, 28.32], [7.0, 4.23, 39.5], [1.97, 3.51, 38.03], [7.01, 4.24, 36.32], [1.97, 3.51, 34.71], [6.91, 4.26, 33.07], [1.79, 3.67, 31.46], [7.51, 4.29, 28.63], [2.24, 3.0, 27.18], [5.46, 7.15, 39.5], [7.66, 6.42, 38.03], [5.47, 7.15, 36.32], [7.66, 6.42, 34.71], [5.48, 7.12, 33.04], [7.62, 6.36, 31.3], [5.56, 7.12, 29.55], [7.66, 6.71, 27.48], [3.92, 10.07, 39.5], [6.11, 9.34, 38.03], [3.93, 10.07, 36.32], [6.12, 9.34, 34.71], [3.94, 10.04, 33.14], [6.22, 9.25, 31.45], [3.92, 9.99, 30.2], [6.09, 9.54, 28.47], [8.07, 15.9, 39.5], [3.03, 15.17, 38.03], [8.07, 15.9, 36.32], [3.04, 15.17, 34.71], [8.08, 15.96, 33.03], [3.11, 15.2, 31.46], [8.16, 15.76, 29.82], [3.27, 15.18, 28.48], [4.16, 2.78, 39.5], [6.35, 2.05, 38.03], [4.16, 2.78, 36.32], [6.36, 2.05, 34.71], [4.08, 2.81, 33.06], [6.25, 2.12, 31.44], [3.79, 2.97, 29.85], [6.03, 2.06, 28.5], [2.62, 5.69, 39.5], [4.81, 4.96, 38.03], [2.62, 5.7, 36.32], [4.82, 4.97, 34.71], [2.63, 5.7, 33.09], [4.8, 5.0, 31.34], [2.54, 5.71, 29.53], [4.83, 4.9, 28.2], [5.22, 14.44, 39.5], [7.42, 13.71, 38.03], [5.23, 14.44, 36.32], [7.42, 13.71, 34.71], [5.26, 14.51, 33.06], [7.48, 13.71, 31.58], [5.52, 14.43, 29.77], [7.6, 13.61, 28.07], [1.31, 1.32, 39.5], [3.51, 0.59, 38.03], [1.32, 1.32, 36.32], [3.51, 0.59, 34.71], [1.34, 1.35, 33.04], [3.5, 0.64, 31.29], [1.2, 1.61, 29.79], [3.58, -0.02, 27.38], [2.38, 12.98, 39.5], [4.57, 12.25, 38.03], [2.38, 12.99, 36.32], [4.58, 12.26, 34.71], [2.42, 12.98, 33.07], [4.62, 12.29, 31.54], [2.33, 12.99, 29.82], [4.54, 12.19, 28.61]], "largest_force_eV_per_A": 0.057}, "notes_on_the_results": {"warnings": ["The joined cell has rearranged, moving an atom of O in LaOS by 2.8 Å and an atom of Au in MgAu by 1.3 Å, and another search could end elsewhere.", "The crystals have begun to react or mix, and the values include that. These atoms have lost at least half of their shortest bonds to their own crystal, and are bonded to the other: 3 S of LaOS (from S to Mg) and 1 O of LaOS (from La to Mg)."]}, "run_times": ["structure search with the learned potential PET-MAD and D3 (208 atoms): 435 s on 16 vCPUs (AMD EPYC).", "r²SCAN+rVV10 potentials and edges of a bulk crystal in our DFT code (12 atoms): 8 s on 16 vCPUs (AMD EPYC).", "HSE06 band edges of a bulk crystal in our DFT code (12 atoms): 12 s on 16 vCPUs (AMD EPYC).", "r²SCAN+rVV10 relaxation of a slab in our DFT code, 5 runs (88 to 208 atoms): 104 to 2,154 s each on 16 vCPUs (Intel Xeon).", "r²SCAN+rVV10 single point of a slab in our DFT code, 2 runs (208 atoms): 667 to 849 s each on 60 vCPUs (Intel Xeon).", "r²SCAN+rVV10 single point of a slab in our DFT code, 3 runs (88 to 120 atoms): 75 to 179 s each on 16 vCPUs (Intel Xeon)."]}